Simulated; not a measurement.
{"formula": "LaHfO2N", "space_group": "I2_12_12_1", "property": "phonon spectrum", "method": {"name": "harmonic phonons by finite displacements in r²SCAN", "program": "Our DFT code for the forces and phonopy 4.13 for the interpolation, with our own scripts for the force constants and sums", "known_error": "In our tests of r²SCAN, 11 of 136 crystals with a measured structure had an imaginary mode, and in 7 crystals whose lowest mode was at 20i to 73i cm⁻¹, VASP's lay within 9 cm⁻¹ of it."}, "notes": ["The force constants are from frozen waves at 5 distinct wavevectors, on a superlattice that is at least 11 Å across.", "The LO–TO splitting is from Born charges and ε∞ found by perturbation theory in our DFT code with r²SCAN.", "The optical frequencies at Γ are without the shift of the longitudinal modes.", "The zone's boundary is listed only where a wave doubles the cell.", "The dispersion's lines are in the reciprocal axes of the conventional cell, and run from Γ up to the wave that doubles the primitive cell. A point with * is interpolated, which is least sure for the lowest branches, and can make a real mode imaginary. At ζ = 0 the longitudinal modes have their shift for that direction. A mode with * that lies below the lowest calculated one may be the interpolation's own error.", "A negative frequency is an imaginary one.", "Wavevectors q are in the reciprocal axes of the conventional cell.", "The values leave out spin–orbit coupling.", "The remaining notes are on the crystal's structure and ground state.", "The gap in r²SCAN is typically 20 to 30% too narrow, by our tests."], "caution": "Some of these results are doubtful; see the notes after them.", "values": {"has_imaginary_modes": true, "most_imaginary_frequency_cm-1": -63, "most_imaginary_at": "q = (0, 0, 1)", "highest_frequency_cm-1": 859, "optical_frequencies_at_gamma_cm-1": [91, 98, 124, 126, 128, 153, 156, 172, 194, 195, 196, 206, 241, 246, 254, 258, 357, 392, 402, 425, 457, 491, 502, 506, 573, 662, 839], "highest_longitudinal_frequency_at_gamma_cm-1": 859, "frequencies_at_zone_boundary_cm-1": {"q = (0, 0, 1)": [-63, 69, 78, 98, 111, 111, 121, 122, 144, 155, 162, 179, 236, 245, 257, 262, 285, 303, 329, 362, 380, 390, 467, 471, 491, 494, 532, 659, 674, 842], "q = (1/2, 0, 1/2)": [35, 82, 89, 92, 99, 100, 109, 136, 162, 174, 187, 194, 196, 201, 218, 253, 277, 280, 344, 354, 375, 382, 493, 497, 513, 514, 550, 560, 799, 799], "q = (0, 1/2, 1/2)": [60, 63, 84, 86, 107, 111, 144, 144, 167, 173, 177, 183, 202, 207, 244, 292, 296, 317, 326, 363, 390, 416, 435, 486, 505, 506, 541, 655, 670, 845], "q = (1/2, 1/2, 0)": [68, 78, 92, 105, 105, 106, 108, 124, 166, 167, 179, 192, 206, 216, 242, 288, 304, 316, 329, 342, 370, 396, 463, 470, 478, 510, 513, 587, 798, 798]}, "dispersion_cm-1": {"(ζ, 0, 0)": {"ζ = 0": [0, 0, 0, 91, 97, 126, 126, 128, 153, 156, 172, 194, 195, 201, 206, 241, 246, 254, 357, 392, 402, 425, 457, 485, 491, 506, 520, 573, 774, 839], "ζ = 1/2*": [36, 77, 86, 91, 92, 120, 122, 126, 142, 172, 180, 191, 211, 213, 224, 252, 274, 291, 308, 364, 374, 391, 486, 489, 496, 504, 522, 583, 788, 806], "ζ = 1": [-63, 69, 78, 98, 111, 111, 121, 122, 144, 155, 162, 179, 236, 245, 257, 262, 285, 303, 329, 362, 380, 390, 467, 471, 491, 494, 532, 659, 674, 842]}, "(0, ζ, 0)": {"ζ = 0": [0, 0, 0, 97, 119, 124, 128, 136, 153, 156, 172, 195, 196, 201, 206, 241, 254, 258, 357, 380, 392, 402, 457, 459, 502, 506, 542, 650, 662, 859], "ζ = 1/2*": [56, 71, 87, 93, 108, 111, 126, 143, 158, 160, 189, 193, 216, 232, 250, 265, 293, 301, 334, 357, 364, 428, 442, 476, 489, 510, 530, 650, 668, 841], "ζ = 1": [-63, 69, 78, 98, 111, 111, 121, 122, 144, 155, 162, 179, 236, 245, 257, 262, 285, 303, 329, 362, 380, 390, 467, 471, 491, 494, 532, 659, 674, 842]}, "(0, 0, ζ)": {"ζ = 0": [0, 0, 0, 91, 97, 124, 126, 136, 153, 156, 172, 194, 196, 206, 218, 246, 254, 258, 357, 380, 392, 425, 457, 462, 491, 502, 573, 625, 662, 839], "ζ = 1/2*": [-60, 62, 80, 95, 96, 113, 122, 140, 149, 151, 165, 168, 218, 234, 238, 254, 268, 295, 338, 357, 371, 432, 466, 483, 503, 509, 541, 655, 670, 848], "ζ = 2/3*": [-66, 73, 75, 100, 103, 110, 133, 139, 143, 147, 156, 173, 227, 240, 252, 257, 266, 305, 342, 357, 363, 418, 468, 489, 496, 511, 525, 666, 667, 847], "ζ = 1": [-63, 69, 78, 98, 111, 111, 121, 122, 144, 155, 162, 179, 236, 245, 257, 262, 285, 303, 329, 362, 380, 390, 467, 471, 491, 494, 532, 659, 674, 842]}}, "density_of_states": {"bin_width_cm-1": 50, "percent_of_modes": [1, 12, 14, 12, 9, 8, 7, 7, 2, 9, 7, 2, 1, 1, 1, 2, 3, 0], "percent_imaginary": 0.4}, "mean_frequency_cm-1": null, "zero_point_energy_meV_per_atom": null, "vibrational_entropy_J_per_K_mol_atoms": null, "isochoric_heat_capacity_J_per_K_mol_atoms": null}, "structure": {"cell": {"a": 5.856, "b": 5.864, "c": 8.102}, "sites": [["La", "4a", 0.2302, 0, 0.25], ["Hf", "4b", 0.25, 0.5156, 0], ["O", "4a", 0.6464, 0, 0.25], ["O", "4c", 0, 0.25, 0.055], ["N", "4c", 0, 0.25, 0.4389]], "relaxed_in": "r²SCAN", "starting_structure": "a guess, made by putting other elements into another crystal's structure, and relaxing or resizing it with learned potentials"}, "ground_state": {"method": "r²SCAN", "program": "our DFT code", "energy_above_hull_meV_per_atom": 4, "magnetic_order": "none"}, "notes_on_the_results": {"notes": ["There are imaginary modes at 1 of the 5 wavevectors that were calculated. The lowest calculated mode is 63i cm⁻¹ at the zone-boundary point q = (0, 0, 1). It has 58% of its kinetic energy on La, 29% on O and 13% on N, and moves the atoms mostly along b. O moves furthest. So the crystal would distort at 0 K, unless zero-point motion prevents it. Heat can make such a structure stable, which harmonic phonons can't show.", "The sums over the modes don't count as values, since they need every mode to be real. With every imaginary mode, which is 0.4% of all, taken as a real one of the same size, the sums over the zone give a mean frequency of 303 cm⁻¹, a zero-point energy of 56.4 meV per atom, and at 298 K an entropy of 24.2 and a heat capacity of 20.3 J/(K·mol of atoms)."]}, "run_times": {"this_property": ["Our DFT code, r²SCAN single point, 19 runs (10 atoms, 128 k-points): 20 to 30 s each on 4 vCPUs (AMD EPYC), summing to 8.5 min.", "Our DFT code, r²SCAN single point, 55 runs (20 atoms, 64 k-points): 9 to 19 s each on 16 vCPUs (AMD EPYC), summing to 14 min.", "Our DFT code, r²SCAN DFPT permittivity and Born charges with their ground state (10 atoms, 4×4×4 k-mesh, further k-points of its own for the field's response): 30 s on 16 vCPUs (AMD EPYC).", "phonopy, phonon spectrum and thermal properties from given force constants (10 atoms): 5 s on 4 vCPUs (AMD EPYC).", "phonopy, phonon density of states from given force constants (10 atoms): 3 s on 4 vCPUs (AMD EPYC).", "phonopy, phonon dispersion from given force constants (10 atoms): 2 s on 4 vCPUs (AMD EPYC).", "Together these used 4.4 vCPU-hours."]}}